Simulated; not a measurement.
{"formula": "Ba2LuO3Br", "space_group": "P4/nmm", "property": "orbital make-up of the electronic states", "method": {"name": "r²SCAN, with Löwdin's projections of the states", "program": "our DFT code", "known_error": "In our tests on 61 crystals, our DFT code and VASP agreed within 0.05 eV on a centre and 1 point on a share nine times in ten, but another choice of orbitals often changes a share by 10 to 60% of itself, and typically moves a centre by 0.1 eV, or by 0.3 for an early metal's d and 0.7 for a metal's p."}, "notes": ["Our DFT code projects the states on free atoms' orbitals, made orthogonal by Löwdin's method, and our own script averages over energy, so counts and shares are approximate.", "A shell's centre is the mean energy of the middle 80% of its filled states, over all its element's atoms, and its marks are the means around their 10% and 90% points. Its count includes its share of the bonds, so a formally empty shell has one too.", "What a shell has below the lowest energy that is counted, as in the 2s bands of N, O and F, is left out, so its count can be short.", "Energies are from the valence-band top, and states are counted down to −12 eV, or −17 for Ba 5p. A shell may have gaps between its marks, so its centre is a mean and needn't be a level. Weight in a distant band can pull a mark far out, and the centre too.", "The shares of the highest filled and the lowest empty state are means over any states that are degenerate with them. Those within 0.3 eV can differ, since a flatter band nearby can outweigh that state.", "The rest of the states lies in shells that aren't named, such as most elements' outer s, or in no orbital, as between the atoms. Most metals' empty p shells aren't projected on, so their neighbours' counts and shares take in part of that weight.", "The empty d shell of Ba is projected on for the shares, and not for the counts.", "The d shells of Ba and Lu are wide enough to take in part of the neighbours' states, so their weight in the filled states can be too high.", "r²SCAN puts Lu's filled 4f levels too high, so their centre is too shallow, and their share of the highest filled states can be too high.", "These states are calculated without spin–orbit coupling, which would split Ba 5p, Br 4p and Lu 4f.", "The remaining notes are on the crystal's structure and ground state.", "The gap in r²SCAN is typically 20 to 30% too narrow, by our tests."], "values": {"filled_shells": {"Ba 5p": {"electrons_per_atom": 5.9, "centre_eV": -11.2, "lower_mark_eV": -11.5, "upper_mark_eV": -10.6}, "Lu 5d": {"electrons_per_atom": 1.4, "centre_eV": -2.05, "lower_mark_eV": -5.7, "upper_mark_eV": -1.0}, "Lu 4f": {"electrons_per_atom": 14.0, "centre_eV": -1.53, "lower_mark_eV": -2.0, "upper_mark_eV": -0.8}, "O 2p": {"electrons_per_atom": 5.2, "centre_eV": -1.45, "lower_mark_eV": -2.6, "upper_mark_eV": -0.4}, "Br 4p": {"electrons_per_atom": 5.7, "centre_eV": -2.29, "lower_mark_eV": -3.2, "upper_mark_eV": -1.5}}, "shares_within_0.3_eV_of_the_valence_band_top_percent": {"O 2p": 66, "Lu 4f": 26, "Br 4p": 3, "Lu 5d": 2, "Ba 5d": 1, "the rest": 2}, "shares_within_0.3_eV_of_the_conduction_band_bottom_percent": {"Ba 5d": 91, "O 2p": 2, "Lu 5d": 1, "the rest": 6}, "shares_of_the_highest_filled_state_percent": {"O 2p": 70, "Lu 4f": 23, "Br 4p": 3, "Lu 5d": 2, "Ba 5d": 1, "the rest": 2}, "shares_of_the_lowest_empty_state_percent": {"Ba 5d": 93, "O 2p": 1, "the rest": 6}}, "structure": {"origin_choice": 2, "cell": {"a": 4.352, "c": 15.318}, "sites": [["Ba", "2c", 0.25, 0.25, 0.0922], ["Ba", "2c", 0.25, 0.25, 0.3394], ["Lu", "2c", 0.25, 0.25, 0.7909], ["O", "2c", 0.25, 0.25, 0.9267], ["O", "4f", 0.75, 0.25, 0.2301], ["Br", "2c", 0.25, 0.25, 0.578]], "relaxed_in": "r²SCAN", "starting_structure": "a guess, made by putting other elements into another crystal's structure, and relaxing or resizing it with learned potentials"}, "ground_state": {"method": "r²SCAN", "program": "our DFT code", "energy_above_hull_meV_per_atom": 0, "magnetic_order": "none"}, "notes_on_the_results": {"notes": ["The highest energy at which Ba 5p holds most of the states is −10.85 eV, and the next band begins 7.30 eV above that."]}, "run_times": {"this_property": ["Our DFT code, r²SCAN single point with density of states, 2 runs (14 atoms, 108 k-points, 676-point k-mesh for the density of states): 13 to 34 s each on 16 vCPUs.", "Of these, the runs added for the analysis of the shells (methods run: r²SCAN) used 3.5 vCPU-minutes.", "Of these, the runs added for the analysis of the band edges (methods run: r²SCAN) used 9.1 vCPU-minutes.", "A calculation may also rest on runs that weren't added for it."]}}